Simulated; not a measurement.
{"series": "A film of polar (Pca2₁) Hf₀.₅Zr₀.₅O₂ (001), 8 cation planes thick, at the polar bulk's lattice, between Ti(0001) electrodes, polarised upwards, with one O moved from the film's outermost layer into the electrode", "what_changes": "the defect's depth, from the bottom", "about": "These values are gathered from the members' own records, and the series may have further members that aren't given here. A pair of members is compared in the methods that have both. The methods disagree on it if two put it in opposite orders, each by more than any stated margin, and it's otherwise too close to tell if one is within that margin. Signs are counted likewise. A percentage is null where the mean size is within the margin. Agreement between methods doesn't show that they're right.", "quantities": [{"quantity": "the energy to make the defect, in eV", "methods_and_checks": ["Each is a shorted, periodic stack at 0 K, relaxed in r²SCAN+rVV10 in VASP from one domain, with interfaces that the learned potential PET-MAD proposed. The other methods are single points on that structure. The electrodes are strained onto the film, by amounts and in cells that can differ between members. An alloy is one ordered arrangement. A stack with an electrode of pure Fe, Co or Ni has collinear spin, and any other has no spin, even if it's magnetic. A defect can trade electrons with the electrodes, and a charged one is then a sheet of charge, which can cost more than a dilute one would. Against measurements of which electrode takes more oxygen from Hf₀.₅Zr₀.₅O₂, three of four pairs are in the right order, which just misses our mark. TiN rightly comes before RuO₂, Mo and Pt, but W wrongly comes after Pt, by 0.3 eV (9%). Faces of nearly the same energy can have very different barriers, and the search can miss a lower one. Between HfO₂, Hf₀.₅Zr₀.₅O₂ and ZrO₂ on one electrode, beyond the usual shift between those films, 30% of the barriers differed by over 0.25 eV (14% of their mean), and the worst by 2.5 eV, which can reverse the change on switching. So such a difference may come from the face that was found, and not from the film or electrode."], "members": [{"member": "at the bottom face", "note": "There is one in 79 Å², and the emptied site is 0.8 Å above the bottom cation plane and the atom is -3.7 Å above the bottom cation plane.", "r²SCAN+rVV10": 0.2, "PBEsol": 0.02, "LDA": -0.15, "RPBE": 0.38}, {"member": "at the top face", "note": "There is one in 79 Å², and the emptied site is 16.1 Å above the bottom cation plane and the atom is 21.1 Å above the bottom cation plane.", "r²SCAN+rVV10": -0.58, "PBEsol": -0.76, "LDA": -0.94, "RPBE": -0.4}], "agreement": {"margin": 0.05, "all methods": {"on_each_member's_sign": {"agree": 1, "disagree": 1}, "on_each_pair's_order": {"agree": 1, "disagree": 0}}, "PBEsol against r²SCAN+rVV10": {"on_each_member's_sign": {"agree": 1, "disagree": 0, "too_close_to_tell": 1}, "on_each_pair's_order": {"agree": 1, "disagree": 0}, "mean_difference": -0.18, "mean_absolute_difference_as_percent_of_the_mean_size": 46.2, "mean_absolute_difference_in_changes_between_members_as_percent_of_their_mean_size": 0.0}, "LDA against r²SCAN+rVV10": {"on_each_member's_sign": {"agree": 1, "disagree": 1}, "on_each_pair's_order": {"agree": 1, "disagree": 0}, "mean_difference": -0.355, "mean_absolute_difference_as_percent_of_the_mean_size": 91.0, "mean_absolute_difference_in_changes_between_members_as_percent_of_their_mean_size": 1.3}, "RPBE against r²SCAN+rVV10": {"on_each_member's_sign": {"agree": 2, "disagree": 0}, "on_each_pair's_order": {"agree": 1, "disagree": 0}, "mean_difference": 0.18, "mean_absolute_difference_as_percent_of_the_mean_size": 46.2, "mean_absolute_difference_in_changes_between_members_as_percent_of_their_mean_size": 0.0}}}]}